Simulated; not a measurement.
{"material": "R-3m NaTmS₂(0001) on P6₃/mmc BN(0001)", "family": "junctions of semiconductors and insulators", "design": {"substrate": "BN", "film": "NaTmS2", "fit": 1}, "method": "One abrupt interface between two stoichiometric slabs in vacuum, at 0 K, with the film strained to the substrate. Indices are on the axes of each space group's standard setting. Each crystal was relaxed beforehand in r²SCAN+rVV10 in VASP. The learned potential PET-MAD ranked its faces and endings, and with D3 chose the arrangement, and but for magnetic metals and some other magnets set the film's thinning and inner displacements and each slab's far face, which DFT holds as they are. r²SCAN+rVV10 in our DFT code (PAW, 480 eV, dipole correction) relaxed up to 6 Å on each side of the interface, and the same atoms of each slab alone, for up to three pairs of endings. The values are those of the pair with the highest work of separation less the cost of its two cuts, which is the potential's less what the bare slabs gain in DFT. Band edges are those of the unstrained bulk crystals in HSE06, plus any spin–orbit shift from r²SCAN in VASP, lined up by the atoms' potentials in each slab's middle, and followed to the interface along any field there.", "check_against_measurements": {"summary": "The valence offsets were compared with published measurements on 103 pairs, whatever face was measured, and the conduction offsets on 40, many of them derived from measured gaps. They were 0.91 and 0.93 eV off (root mean square). Half of the valence offsets were within 0.38 eV, but 19 missed by over 1 eV, and the worst by 3.9 eV. Sorted afterwards, those with a face that is said to be made neutral by a partly filled plane, or with a warning of a field, did no better than predicting no change, and those with a gap of over 6 eV were about 1.2 eV off. The work and the dipole are unchecked. About a fifth of the library was added after this comparison: most of its magnets, ordered alloys and semimetals, every crystal of over 24 atoms, and those with Pr, Nd or a noble gas.", "properties": {"valence offset": {"bar": "missed, with a mean error in a change of 0.92 eV, against a bar of 0.35 and 1.76 for predicting no change", "least_change_taken_as_resolved": "0.95 eV"}, "conduction offset": {"bar": "missed, with a mean error in a change of 0.70 eV, against a bar of 0.35 and 1.42 for predicting no change", "least_change_taken_as_resolved": "0.95 eV"}}}, "known_limit": "Where our DFT code holds a lanthanide's 4f shell in the core, it uses pslibrary's PAW files with an added f projector. That projector was set by agreement with VASP, so a repeat in VASP isn't wholly independent.", "warnings": ["The 4f electrons of Tm are held in the core, as for a trivalent atom, by pslibrary's PAW files with an added f projector that was set by agreement with VASP.", "Nothing tests how far the two crystals would react in time, or whether this interface could be grown. Other faces, endings or oxygen contents can give very different values."], "caution": "Some of these results are doubtful; see the notes after them.", "substrate": {"formula": "BN", "space_group": "P6_3/mmc", "lattice_lengths_A": [2.502, 2.502, 6.471], "face": "(0001)", "cells_in_the_ending": 1, "outer_planes_before_relaxing": "BN, BN at 3.2 Å", "on_the_relaxed_bare_face": "each element's outermost atom lies at a depth of 0.0 Å for B and 0.0 Å for N", "hse06_gap_eV": 5.52, "r2scan_rvv10_gap_without_spin_orbit_coupling_eV": 4.72, "spin_orbit_coupling_included": false, "bare_ionisation_energy_eV": 6.58, "bare_electron_affinity_eV": 1.07}, "film": {"formula": "NaTmS2", "space_group": "R-3m", "lattice_lengths_A": [3.896, 3.896, 19.649], "face": "(0001)", "cells_in_the_ending": 2, "outer_planes_before_relaxing": "Na, S₂ at 1.8 Å", "on_the_relaxed_bare_face": "each element's outermost atom lies at a depth of 0.0 Å for Na, 1.4 Å for S and 2.9 Å for Tm", "note": "The lattice lengths are the unstrained crystal's, and the bare levels the strained film's.", "hse06_gap_eV": 3.17, "r2scan_rvv10_gap_without_spin_orbit_coupling_eV": 2.67, "spin_orbit_coupling_included": true, "bare_ionisation_energy_eV": 3.33, "bare_electron_affinity_eV": 0.17}, "fit": "6 cells of NaTmS₂(0001) on 14 of BN(0001), with [1-100] along [5-4-10], in 75.9 Å² and 240 atoms; the film is strained by −1.9% and −1.9% in the plane and +1.6% along its normal", "values": {"valence_offset_eV": 3.18, "conduction_offset_eV": 0.83, "work_of_separation_J_per_m2": 0.3, "shortest_distance_across_A": 2.69, "interface_dipole_eV": -0.07, "alignment": "staggered (type II), with the lower conduction edge in BN and the higher valence edge in NaTmS₂"}, "standard_errors": {}, "definitions": {"valence_offset_eV": "The film's valence edge less the substrate's.", "conduction_offset_eV": "The film's conduction edge less the substrate's.", "work_of_separation_J_per_m2": "The energy to part the interface into two relaxed slabs, with the film still strained.", "shortest_distance_across_A": "The shortest distance between an atom of the substrate and one of the film.", "interface_dipole_eV": "How far joining raises the film's levels against the substrate's, from where a common vacuum level puts them."}, "search": ["the learned potential PET-MAD, with D3's dispersion, relaxed 32 placings, and has a work of separation of 0.31 J/m² for this one", "BN ends, before relaxing and in one cell of its face, in BN, BN at 3.2 Å", "NaTmS₂(0001) is made neutral by a partly filled outer plane, and ends, before relaxing and in 2 cells of its face, in Na, S₂ at 1.8 Å", "the potential has no spin, and was given Y in place of Tm"], "other_endings": [], "bonding": "shortest distance across 2.69 Å (Na–N, the film's atom first); contacts within 1.17 times their covalent radii and 0.7 Å of both atoms' shortest: Na–N 4.0 per nm² at 2.69–2.72 Å, Na–B 4.0 per nm² at 2.76–2.79 Å", "structure": {"cell_A": [[-1.251, 6.501, 0.0], [-11.26, -2.167, 0.0], [0.0, 0.0, 51.84]], "symbols": "B N B N B N B N B N B N B N B N B N B N B N B N B N B N B N B N B N B N B N B N B N B N B N B N B N B N B N B N B N B N B N B N B N B N B N B N B N B N B N B N B N B N B N B N B N B N B N B N B N B N B N B N B N B N B N B N B N B N B N B N B N B N B N B N B N B N B N B N B N B N B N B N B N B N B N B N B N B N B N B N B N B N B N B N Na S S Tm Tm S S Na Na S S Tm Tm S S Na Na S S Tm Tm S S Na Na S S Tm Tm S S Na Na S S Tm Tm S S Na Na S S Tm Tm S S Na Na S S Tm Tm S S Na Na S S Tm Tm S S Na Na S S Tm Tm S S Na", "substrate_atoms": 168, "positions_from_the_learned_potential_A": [[-9.99, 1.44, 6.69], [-8.74, 0.72, 6.68], [-8.77, 0.71, 10.01], [-10.02, 1.44, 10.01], [-10.01, 1.44, 13.38], [-8.76, 0.72, 13.38], [-8.76, 0.72, 16.61], [-10.01, 1.44, 16.61], [-10.0, 1.46, 19.96], [-8.75, 0.74, 19.97], [-8.76, 0.76, 23.27], [-10.0, 1.48, 23.28], [-11.24, 3.61, 6.69], [-9.99, 2.89, 6.68], [-10.02, 2.88, 10.01], [-11.27, 3.6, 10.01], [-11.26, 3.61, 13.38], [-10.01, 2.89, 13.38], [-10.01, 2.89, 16.61], [-11.26, 3.61, 16.61], [-11.25, 3.63, 19.96], [-10.0, 2.9, 19.97], [-10.0, 2.92, 23.32], [-11.25, 3.64, 23.32], [-7.49, 1.44, 6.69], [-6.24, 0.72, 6.68], [-6.27, 0.71, 10.01], [-7.52, 1.44, 10.01], [-7.51, 1.44, 13.38], [-6.26, 0.72, 13.38], [-6.26, 0.72, 16.61], [-7.51, 1.44, 16.61], [-7.49, 1.46, 19.97], [-6.24, 0.74, 19.98], [-6.25, 0.75, 23.31], [-7.5, 1.47, 23.32], [-8.74, 3.61, 6.69], [-7.49, 2.89, 6.68], [-7.52, 2.88, 10.01], [-8.77, 3.6, 10.01], [-8.76, 3.61, 13.38], [-7.51, 2.89, 13.38], [-7.51, 2.89, 16.61], [-8.76, 3.61, 16.61], [-8.75, 3.63, 19.97], [-7.49, 2.9, 19.97], [-7.5, 2.92, 23.34], [-8.75, 3.64, 23.32], [-8.74, -0.72, 6.69], [-8.74, 5.06, 6.68], [-8.77, 5.05, 10.01], [-8.77, -0.73, 10.01], [-8.76, -0.72, 13.38], [-7.51, -1.44, 13.38], [-7.51, -1.44, 16.61], [-8.76, -0.72, 16.61], [-8.75, -0.71, 19.96], [-7.5, -1.43, 19.97], [-7.5, -1.42, 23.31], [-8.75, -0.69, 23.34], [-4.99, 1.44, 6.69], [-3.74, 0.72, 6.68], [-3.76, 0.71, 10.01], [-5.01, 1.44, 10.01], [-5.0, 1.44, 13.38], [-3.75, 0.72, 13.38], [-3.75, 0.72, 16.61], [-5.0, 1.44, 16.61], [-4.99, 1.46, 19.97], [-3.74, 0.74, 19.98], [-3.74, 0.75, 23.28], [-4.99, 1.47, 23.36], [-6.24, 3.61, 6.69], [-4.99, 2.89, 6.68], [-5.01, 2.88, 10.01], [-6.27, 3.6, 10.01], [-6.26, 3.61, 13.38], [-5.0, 2.89, 13.38], [-5.0, 2.89, 16.61], [-6.26, 3.61, 16.61], [-6.24, 3.63, 19.97], [-4.99, 2.9, 19.97], [-5.0, 2.93, 23.36], [-6.25, 3.64, 23.35], [-6.24, -0.72, 6.69], [-6.24, 5.06, 6.68], [-6.27, 5.05, 10.01], [-6.27, -0.73, 10.01], [-6.26, -0.72, 13.38], [-6.26, 5.06, 13.38], [-6.26, 5.06, 16.61], [-6.26, -0.72, 16.61], [-6.24, -0.71, 19.97], [-6.24, 5.07, 19.97], [-6.25, 5.08, 23.33], [-6.25, -0.69, 23.31], [-2.49, 1.44, 6.69], [-1.23, 0.72, 6.68], [-1.26, 0.71, 10.01], [-2.51, 1.44, 10.01], [-2.5, 1.44, 13.38], [-1.25, 0.72, 13.38], [-1.25, 0.72, 16.61], [-2.5, 1.44, 16.61], [-2.49, 1.46, 19.97], [-1.24, 0.74, 19.97], [-1.24, 0.74, 23.27], [-2.49, 1.48, 23.29], [-3.74, 3.61, 6.69], [-2.49, 2.89, 6.68], [-2.51, 2.88, 10.01], [-3.76, 3.6, 10.01], [-3.75, 3.61, 13.38], [-2.5, 2.89, 13.38], [-2.5, 2.89, 16.61], [-3.75, 3.61, 16.61], [-3.74, 3.63, 19.97], [-2.49, 2.9, 19.97], [-2.5, 2.93, 23.3], [-3.74, 3.64, 23.33], [-4.99, 5.78, 6.69], [-3.74, 5.06, 6.68], [-3.76, 5.05, 10.01], [-5.01, 5.77, 10.01], [-5.0, 5.78, 13.38], [-3.75, 5.06, 13.38], [-3.75, 5.06, 16.61], [-5.0, 5.78, 16.61], [-3.74, -0.71, 19.97], [-3.74, 5.07, 19.97], [-3.74, 5.08, 23.33], [-3.75, -0.69, 23.33], [-11.24, -0.72, 6.69], [-9.99, -1.44, 6.68], [-10.02, -1.45, 10.01], [-11.27, -0.73, 10.01], [-11.26, -0.72, 13.38], [-10.01, -1.44, 13.38], [-10.01, -1.44, 16.61], [-11.26, -0.72, 16.61], [-11.25, -0.71, 19.96], [-10.0, -1.43, 19.97], [-10.0, -1.42, 23.34], [-11.26, -0.69, 23.34], [-1.23, 3.61, 6.69], [-11.24, 0.72, 6.68], [-11.27, 0.71, 10.01], [-1.26, 3.6, 10.01], [-1.25, 3.61, 13.38], [-11.26, 0.72, 13.38], [-11.26, 0.72, 16.61], [-1.25, 3.61, 16.61], [-1.24, 3.63, 19.96], [-11.25, 0.74, 19.97], [-11.25, 0.76, 23.28], [-1.24, 3.64, 23.29], [-2.49, 5.78, 6.69], [-1.23, 5.06, 6.68], [-1.26, 5.05, 10.01], [-2.51, 5.77, 10.01], [-2.5, 5.78, 13.38], [-1.25, 5.06, 13.38], [-1.25, 5.06, 16.61], [-2.5, 5.78, 16.61], [-2.49, 5.79, 19.97], [-1.24, 5.07, 19.97], [-1.24, 5.08, 23.31], [-2.49, 5.8, 23.29], [-8.3, 0.03, 45.16], [-9.14, 4.38, 43.72], [-6.64, 1.51, 43.76], [-8.73, 2.24, 42.18], [-6.22, -0.68, 42.15], [-8.31, 0.07, 40.61], [-7.05, 3.65, 40.6], [-6.64, 1.5, 38.81], [-9.14, 4.39, 38.81], [-6.22, -0.66, 37.0], [-8.72, 2.23, 37.0], [-7.05, 3.67, 35.48], [-8.3, 0.06, 35.48], [-6.64, 1.5, 33.96], [-9.14, 4.39, 33.96], [-8.72, 2.23, 32.15], [-6.22, -0.66, 32.15], [-8.3, 0.04, 30.39], [-7.06, 3.68, 30.4], [-9.14, 4.37, 28.8], [-6.64, 1.52, 28.82], [-8.72, 2.23, 27.26], [-6.21, -0.69, 27.25], [-8.29, 0.06, 25.84], [-0.79, 1.48, 45.16], [-1.63, 5.83, 43.72], [-10.39, 0.79, 43.76], [-1.22, 3.69, 42.18], [-9.97, -1.4, 42.15], [-0.8, 1.52, 40.61], [-10.8, 2.93, 40.6], [-10.39, 0.78, 38.81], [-1.63, 5.84, 38.81], [-9.97, -1.39, 37.0], [-1.21, 3.67, 37.0], [-10.81, 2.95, 35.48], [-0.8, 1.5, 35.48], [-10.39, 0.78, 33.96], [-1.63, 5.84, 33.96], [-1.21, 3.67, 32.15], [-9.97, -1.39, 32.15], [-0.79, 1.49, 30.39], [-10.81, 2.96, 30.4], [-1.63, 5.82, 28.8], [-10.39, 0.8, 28.82], [-1.22, 3.69, 27.28], [-9.97, -1.4, 27.25], [-0.81, 1.55, 25.85], [-4.54, 0.75, 45.16], [-5.38, 5.11, 43.72], [-2.88, 2.23, 43.76], [-4.97, 2.97, 42.18], [-2.46, 0.04, 42.15], [-4.55, 0.79, 40.61], [-3.3, 4.38, 40.6], [-2.88, 2.23, 38.81], [-5.38, 5.11, 38.81], [-2.46, 0.06, 37.0], [-4.97, 2.95, 37.0], [-3.3, 4.39, 35.48], [-4.55, 0.78, 35.48], [-2.88, 2.23, 33.96], [-5.38, 5.11, 33.96], [-4.97, 2.95, 32.15], [-2.46, 0.06, 32.15], [-4.55, 0.77, 30.39], [-3.3, 4.4, 30.4], [-5.38, 5.09, 28.81], [-2.88, 2.24, 28.82], [-4.97, 2.96, 27.28], [-2.46, 0.04, 27.24], [-4.57, 0.79, 25.86]], "relaxed_positions_A": [[-9.99, 1.44, 6.69], [-8.74, 0.72, 6.68], [-8.77, 0.71, 10.01], [-10.02, 1.44, 10.01], [-10.01, 1.44, 13.38], [-8.76, 0.72, 13.38], [-8.76, 0.72, 16.61], [-10.01, 1.44, 16.61], [-10.0, 1.46, 19.95], [-8.75, 0.74, 19.95], [-8.75, 0.76, 23.24], [-10.0, 1.47, 23.25], [-11.24, 3.61, 6.69], [-9.99, 2.89, 6.68], [-10.02, 2.88, 10.01], [-11.27, 3.6, 10.01], [-11.26, 3.61, 13.38], [-10.01, 2.89, 13.38], [-10.01, 2.89, 16.61], [-11.26, 3.61, 16.61], [-11.25, 3.63, 19.95], [-10.0, 2.9, 19.95], [-10.0, 2.92, 23.29], [-11.25, 3.64, 23.29], [-7.49, 1.44, 6.69], [-6.24, 0.72, 6.68], [-6.27, 0.71, 10.01], [-7.52, 1.44, 10.01], [-7.51, 1.44, 13.38], [-6.26, 0.72, 13.38], [-6.26, 0.72, 16.61], [-7.51, 1.44, 16.61], [-7.5, 1.46, 19.95], [-6.25, 0.74, 19.95], [-6.25, 0.75, 23.27], [-7.5, 1.47, 23.28], [-8.74, 3.61, 6.69], [-7.49, 2.89, 6.68], [-7.52, 2.88, 10.01], [-8.77, 3.6, 10.01], [-8.76, 3.61, 13.38], [-7.51, 2.89, 13.38], [-7.51, 2.89, 16.61], [-8.76, 3.61, 16.61], [-8.75, 3.63, 19.95], [-7.5, 2.9, 19.95], [-7.5, 2.92, 23.31], [-8.75, 3.64, 23.28], [-8.74, -0.72, 6.69], [-8.74, 5.06, 6.68], [-8.77, 5.05, 10.01], [-8.77, -0.73, 10.01], [-8.76, -0.72, 13.38], [-7.51, -1.44, 13.38], [-7.51, -1.44, 16.61], [-8.76, -0.72, 16.61], [-8.75, -0.71, 19.95], [-7.5, -1.43, 19.95], [-7.49, -1.42, 23.28], [-8.75, -0.69, 23.3], [-4.99, 1.44, 6.69], [-3.74, 0.72, 6.68], [-3.76, 0.71, 10.01], [-5.01, 1.44, 10.01], [-5.0, 1.44, 13.38], [-3.75, 0.72, 13.38], [-3.75, 0.72, 16.61], [-5.0, 1.44, 16.61], [-4.99, 1.46, 19.95], [-3.74, 0.74, 19.95], [-3.74, 0.75, 23.25], [-4.99, 1.47, 23.31], [-6.24, 3.61, 6.69], [-4.99, 2.89, 6.68], [-5.01, 2.88, 10.01], [-6.27, 3.6, 10.01], [-6.26, 3.61, 13.38], [-5.0, 2.89, 13.38], [-5.0, 2.89, 16.61], [-6.26, 3.61, 16.61], [-6.25, 3.63, 19.95], [-4.99, 2.9, 19.95], [-5.0, 2.92, 23.31], [-6.25, 3.64, 23.3], [-6.24, -0.72, 6.69], [-6.24, 5.06, 6.68], [-6.27, 5.05, 10.01], [-6.27, -0.73, 10.01], [-6.26, -0.72, 13.38], [-6.26, 5.06, 13.38], [-6.26, 5.06, 16.61], [-6.26, -0.72, 16.61], [-6.25, -0.71, 19.95], [-6.25, 5.07, 19.95], [-6.25, 5.08, 23.29], [-6.25, -0.69, 23.27], [-2.49, 1.44, 6.69], [-1.23, 0.72, 6.68], [-1.26, 0.71, 10.01], [-2.51, 1.44, 10.01], [-2.5, 1.44, 13.38], [-1.25, 0.72, 13.38], [-1.25, 0.72, 16.61], [-2.5, 1.44, 16.61], [-2.49, 1.46, 19.95], [-1.24, 0.74, 19.95], [-1.24, 0.74, 23.24], [-2.49, 1.47, 23.25], [-3.74, 3.61, 6.69], [-2.49, 2.89, 6.68], [-2.51, 2.88, 10.01], [-3.76, 3.6, 10.01], [-3.75, 3.61, 13.38], [-2.5, 2.89, 13.38], [-2.5, 2.89, 16.61], [-3.75, 3.61, 16.61], [-3.74, 3.63, 19.95], [-2.49, 2.9, 19.95], [-2.5, 2.92, 23.27], [-3.74, 3.64, 23.28], [-4.99, 5.78, 6.69], [-3.74, 5.06, 6.68], [-3.76, 5.05, 10.01], [-5.01, 5.77, 10.01], [-5.0, 5.78, 13.38], [-3.75, 5.06, 13.38], [-3.75, 5.06, 16.61], [-5.0, 5.78, 16.61], [-3.74, -0.71, 19.95], [-3.74, 5.07, 19.95], [-3.74, 5.08, 23.29], [-3.75, -0.69, 23.29], [-11.24, -0.72, 6.69], [-9.99, -1.44, 6.68], [-10.02, -1.45, 10.01], [-11.27, -0.73, 10.01], [-11.26, -0.72, 13.38], [-10.01, -1.44, 13.38], [-10.01, -1.44, 16.61], [-11.26, -0.72, 16.61], [-11.25, -0.71, 19.95], [-10.0, -1.43, 19.95], [-10.0, -1.42, 23.31], [-11.25, -0.7, 23.3], [-1.23, 3.61, 6.69], [-11.24, 0.72, 6.68], [-11.27, 0.71, 10.01], [-1.26, 3.6, 10.01], [-1.25, 3.61, 13.38], [-11.26, 0.72, 13.38], [-11.26, 0.72, 16.61], [-1.25, 3.61, 16.61], [-1.24, 3.63, 19.95], [-11.25, 0.74, 19.95], [-11.25, 0.76, 23.26], [-1.24, 3.64, 23.25], [-2.49, 5.78, 6.69], [-1.23, 5.06, 6.68], [-1.26, 5.05, 10.01], [-2.51, 5.77, 10.01], [-2.5, 5.78, 13.38], [-1.25, 5.06, 13.38], [-1.25, 5.06, 16.61], [-2.5, 5.78, 16.61], [-2.49, 5.79, 19.95], [-1.24, 5.07, 19.94], [-1.24, 5.08, 23.28], [-2.49, 5.81, 23.26], [-8.3, 0.03, 45.1], [-9.14, 4.38, 43.66], [-6.64, 1.5, 43.7], [-8.73, 2.24, 42.13], [-6.22, -0.68, 42.09], [-8.31, 0.07, 40.55], [-7.05, 3.65, 40.54], [-6.64, 1.5, 38.75], [-9.14, 4.39, 38.75], [-6.22, -0.67, 36.95], [-8.72, 2.22, 36.95], [-7.05, 3.67, 35.42], [-8.3, 0.06, 35.42], [-6.64, 1.5, 33.9], [-9.14, 4.39, 33.9], [-8.72, 2.22, 32.1], [-6.22, -0.67, 32.1], [-8.3, 0.05, 30.29], [-7.05, 3.67, 30.3], [-9.13, 4.37, 28.77], [-6.64, 1.52, 28.78], [-8.72, 2.24, 27.26], [-6.21, -0.69, 27.25], [-8.3, 0.07, 25.87], [-0.79, 1.47, 45.1], [-1.63, 5.83, 43.66], [-10.39, 0.78, 43.7], [-1.22, 3.69, 42.13], [-9.97, -1.41, 42.09], [-0.8, 1.51, 40.55], [-10.8, 2.93, 40.54], [-10.39, 0.78, 38.75], [-1.63, 5.83, 38.75], [-9.97, -1.39, 36.95], [-1.21, 3.67, 36.95], [-10.81, 2.95, 35.42], [-0.8, 1.5, 35.42], [-10.39, 0.78, 33.9], [-1.63, 5.83, 33.9], [-1.21, 3.67, 32.1], [-9.97, -1.39, 32.1], [-0.8, 1.49, 30.29], [-10.81, 2.95, 30.3], [-1.63, 5.82, 28.77], [-10.39, 0.8, 28.77], [-1.22, 3.69, 27.26], [-9.97, -1.41, 27.24], [-0.8, 1.53, 25.87], [-4.55, 0.75, 45.1], [-5.38, 5.1, 43.66], [-2.88, 2.23, 43.7], [-4.97, 2.96, 42.13], [-2.46, 0.04, 42.09], [-4.55, 0.79, 40.55], [-3.3, 4.37, 40.54], [-2.88, 2.22, 38.75], [-5.38, 5.11, 38.75], [-2.46, 0.06, 36.95], [-4.97, 2.94, 36.95], [-3.3, 4.39, 35.42], [-4.55, 0.78, 35.42], [-2.88, 2.22, 33.9], [-5.38, 5.11, 33.9], [-4.97, 2.94, 32.1], [-2.46, 0.06, 32.1], [-4.55, 0.77, 30.29], [-3.3, 4.4, 30.3], [-5.38, 5.09, 28.78], [-2.89, 2.24, 28.77], [-4.97, 2.96, 27.26], [-2.46, 0.03, 27.25], [-4.56, 0.79, 25.88]], "largest_force_eV_per_A": 0.019}, "notes_on_the_results": {"warnings": ["NaTmS₂'s bare levels, and so the dipole, are those of its partly filled plane, and may be far from a real surface's. So may the line-up, where the crystals hardly bond."]}, "run_times": ["structure search with the learned potential PET-MAD and D3 (240 atoms): 1,181 s on 16 vCPUs (AMD EPYC).", "r²SCAN+rVV10 potentials and edges of a bulk crystal in our DFT code, 2 runs (4 atoms): 3 to 8 s each on 16 vCPUs (AMD EPYC, Intel Xeon).", "HSE06 band edges of a bulk crystal in our DFT code (4 atoms): 4 s on 16 vCPUs (AMD EPYC).", "HSE06 band edges of a bulk crystal in our DFT code (4 atoms): 19 s on 16 vCPUs (AMD EPYC).", "r²SCAN+rVV10 relaxation of a slab in our DFT code, 3 runs (72 to 240 atoms): 106 to 777 s each on 16 vCPUs (Intel Xeon).", "r²SCAN+rVV10 single point of a slab in our DFT code, 3 runs (72 to 240 atoms): 57 to 248 s each on 16 vCPUs (Intel Xeon)."]}